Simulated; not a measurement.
{"material": "Fm-3m MgS(100) on Imma Ca₃GeO(121)", "family": "junctions of semiconductors and insulators", "design": {"substrate": "Ca3GeO", "film": "MgS", "fit": 1}, "method": "One abrupt interface between two stoichiometric slabs in vacuum, at 0 K, with the film strained to the substrate. Indices are on the axes of each space group's standard setting. Each crystal was relaxed beforehand in r²SCAN+rVV10 in VASP. The learned potential PET-MAD ranked its faces and endings, and with D3 chose the arrangement, and but for magnetic metals and some other magnets set the film's thinning and inner displacements and each slab's far face, which DFT holds as they are. r²SCAN+rVV10 in our DFT code (PAW, 480 eV, dipole correction) relaxed up to 6 Å on each side of the interface, and the same atoms of each slab alone, for up to three pairs of endings. The values are those of the pair with the highest work of separation less the cost of its two cuts, which is the potential's less what the bare slabs gain in DFT. Band edges are those of the unstrained bulk crystals in HSE06, plus any spin–orbit shift from r²SCAN in VASP, lined up by the atoms' potentials in each slab's middle, and followed to the interface along any field there.", "check_against_measurements": {"summary": "The valence offsets were compared with published measurements on 103 pairs, whatever face was measured, and the conduction offsets on 40, many of them derived from measured gaps. They were 0.91 and 0.93 eV off (root mean square). Half of the valence offsets were within 0.38 eV, but 19 missed by over 1 eV, and the worst by 3.9 eV. Sorted afterwards, those with a face that is said to be made neutral by a partly filled plane, or with a warning of a field, did no better than predicting no change, and those with a gap of over 6 eV were about 1.2 eV off. The work and the dipole are unchecked. About a fifth of the library was added after this comparison: most of its magnets, ordered alloys and semimetals, every crystal of over 24 atoms, and those with Pr, Nd or a noble gas.", "properties": {"valence offset": {"bar": "missed, with a mean error in a change of 0.92 eV, against a bar of 0.35 and 1.76 for predicting no change", "least_change_taken_as_resolved": "0.95 eV"}, "conduction offset": {"bar": "missed, with a mean error in a change of 0.70 eV, against a bar of 0.35 and 1.42 for predicting no change", "least_change_taken_as_resolved": "0.95 eV"}}}, "known_limit": "Our DFT code often warns that a k-mesh, which is shifted off Γ, lacks the crystal's symmetry. For 107 bulk crystals with that warning, the HSE06 gaps were within 0.1 eV of VASP's. Its effect on the slabs is untested.", "warnings": ["Nothing tests how far the two crystals would react in time, or whether this interface could be grown. Other faces, endings or oxygen contents can give very different values."], "caution": "Some of these results are doubtful; see the notes after them.", "substrate": {"formula": "Ca3GeO", "space_group": "Imma", "lattice_lengths_A": [6.639, 9.387, 6.67], "face": "(121)", "cells_in_the_ending": 1, "outer_planes_before_relaxing": "Ca₂, Ca₂Ge₂O₂ at 1.5 Å (the cut goes through a plane of Ca₄, and leaves it partly filled, with Ca₂)", "on_the_relaxed_bare_face": "each element's outermost atom lies at a depth of 0.0 Å for Ca, 1.2 Å for O and 1.4 Å for Ge", "hse06_gap_eV": 0.61, "r2scan_rvv10_gap_without_spin_orbit_coupling_eV": 0.4, "spin_orbit_coupling_included": true, "bare_ionisation_energy_eV": 1.87, "bare_electron_affinity_eV": 1.26}, "film": {"formula": "MgS", "space_group": "Fm-3m", "lattice_lengths_A": [5.18, 5.18, 5.18], "face": "(100)", "cells_in_the_ending": 1, "outer_planes_before_relaxing": "MgS, MgS at 2.6 Å", "on_the_relaxed_bare_face": "each element's outermost atom lies at a depth of 0.0 Å for S and 0.2 Å for Mg", "note": "The lattice lengths are the unstrained crystal's, and the bare levels the strained film's.", "hse06_gap_eV": 3.83, "r2scan_rvv10_gap_without_spin_orbit_coupling_eV": 3.46, "spin_orbit_coupling_included": false, "bare_ionisation_energy_eV": 5.98, "bare_electron_affinity_eV": 2.14}, "fit": "9 cells of MgS(100) on 2 of Ca₃GeO(121), with [011] along [3-1-1], in 125.1 Å² and 266 atoms; the film is strained by +4.7% and −1.0% in the plane and −0.9% along its normal", "values": {"valence_offset_eV": -3.62, "conduction_offset_eV": -0.4, "work_of_separation_J_per_m2": 0.62, "shortest_distance_across_A": 2.65, "interface_dipole_eV": 0.49, "alignment": "staggered (type II), with the lower conduction edge in MgS and the higher valence edge in Ca₃GeO"}, "standard_errors": {}, "definitions": {"valence_offset_eV": "The film's valence edge less the substrate's.", "conduction_offset_eV": "The film's conduction edge less the substrate's.", "work_of_separation_J_per_m2": "The energy to part the interface into two relaxed slabs, with the film still strained.", "shortest_distance_across_A": "The shortest distance between an atom of the substrate and one of the film.", "interface_dipole_eV": "How far joining raises the film's levels against the substrate's, from where a common vacuum level puts them."}, "search": ["the learned potential PET-MAD, with D3's dispersion, relaxed 32 placings of 2 pairs of endings, and has a work of separation of 0.88 J/m² for this one", "Ca₃GeO ends, before relaxing and in one cell of its face, in Ca₂, Ca₂Ge₂O₂ at 1.5 Å (the cut goes through a plane of Ca₄, and leaves it partly filled, with Ca₂)", "MgS ends, before relaxing and in one cell of its face, in MgS, MgS at 2.6 Å"], "other_endings": ["in the same DFT with Ca₃GeO ending in Ca₂, Ca₂Ge₂O₂ at 1.8 Å (the cut goes through a plane of Ca₄, and leaves it partly filled, with Ca₂), which ranks 0.10 J/m² behind: valence offset −3.65 eV, conduction offset −0.42 eV, dipole +0.46 eV and work of separation 0.61 J/m², with a bare ionisation energy of 1.87 eV for Ca₃GeO and S–Ca nearest across (its joined cell's furthest atom, of Ca, moved 1.08 Å)"], "bonding": "shortest distance across 2.65 Å (S–Ca, the film's atom first); contacts within 1.17 times their covalent radii and 0.7 Å of both atoms' shortest: S–Ca 5.6 per nm² at 2.65–3.14 Å, Mg–Ge 0.8 per nm² at 2.89 Å, Mg–Ca 5.6 per nm² at 3.14–3.36 Å", "structure": {"cell_A": [[6.615, 9.411, 0.0], [-6.677, 9.411, 0.0], [0.0, 0.0, 53.76]], "symbols": "Ca Ca Ca Ge O O Ge Ca Ca Ca Ca Ca Ca Ge O O Ge Ca Ca Ca Ca Ca Ca Ge O O Ge Ca Ca Ca Ca Ca Ca Ge O O Ge Ca Ca Ca Ca Ca Ca Ge O O Ge Ca Ca Ca Ca Ca Ca Ge O O Ge Ca Ca Ca Ca Ca Ca Ge O O Ge Ca Ca Ca Ca Ca Ca Ge O O Ge Ca Ca Ca Ca Ca Ca Ge O O Ge Ca Ca Ca Ca Ca Ca Ge O O Ge Ca Ca Ca Ca Ca Ca Ge O O Ge Ca Ca Ca Ca Ca Ca Ge O O Ge Ca Ca Ca Ca Ca Ca Ge O O Ge Ca Ca Ca Ca Ca Ca Ge O O Ge Ca Ca Ca Mg S Mg S Mg S Mg S Mg S Mg S Mg S Mg S Mg S Mg S Mg S Mg S Mg S Mg S Mg S Mg S Mg S Mg S Mg S Mg S Mg S Mg S Mg S Mg S Mg S Mg S Mg S Mg S Mg S Mg S Mg S Mg S Mg S Mg S Mg S Mg S Mg S Mg S Mg S Mg S Mg S Mg S Mg S Mg S Mg S Mg S Mg S Mg S Mg S Mg S Mg S Mg S Mg S Mg S Mg S Mg S Mg S Mg S Mg S Mg S Mg S Mg S Mg S", "substrate_atoms": 140, "positions_from_the_learned_potential_A": [[-2.27, 9.37, 6.77], [2.3, 4.64, 6.77], [-0.1, 16.39, 7.92], [3.36, 6.98, 8.14], [0.32, 4.64, 7.96], [-0.29, 9.33, 7.96], [-3.34, 11.69, 8.12], [0.11, 2.27, 8.0], [-1.76, 14.01, 9.4], [1.77, 9.24, 9.39], [1.56, 4.78, 9.88], [5.13, 9.37, 9.89], [-3.46, 11.71, 11.21], [0.04, 2.29, 11.3], [3.3, 9.36, 11.33], [-3.3, 14.05, 11.33], [0.02, 7.01, 11.31], [3.47, 7.0, 11.4], [1.52, 9.36, 12.81], [-1.53, 13.86, 12.81], [-1.8, 9.56, 13.1], [1.83, 4.66, 13.1], [-0.16, 16.43, 14.47], [3.34, 7.01, 14.61], [0.02, 4.66, 14.62], [0.0, 9.37, 14.62], [-3.33, 11.73, 14.62], [0.17, 2.31, 14.76], [-1.82, 14.08, 16.13], [1.8, 9.17, 16.14], [1.53, 4.87, 16.42], [5.13, 9.37, 16.42], [-3.48, 11.73, 17.8], [0.02, 2.31, 17.94], [3.32, 9.38, 17.94], [-3.34, 14.08, 17.94], [-0.0, 7.03, 17.94], [3.47, 7.03, 18.09], [1.51, 9.38, 19.46], [-1.54, 13.89, 19.46], [-1.81, 9.59, 19.74], [1.81, 4.68, 19.75], [-0.18, 16.45, 21.12], [3.32, 7.03, 21.26], [0.0, 4.68, 21.26], [-0.01, 9.39, 21.26], [-3.35, 11.75, 21.27], [0.15, 2.33, 21.41], [-1.84, 14.1, 22.78], [1.79, 9.19, 22.78], [1.52, 4.89, 23.07], [5.11, 9.4, 23.07], [-3.48, 11.77, 24.52], [-0.0, 2.36, 24.52], [3.32, 9.38, 24.53], [3.31, 4.71, 24.52], [-0.04, 7.05, 24.52], [3.48, 7.04, 24.69], [1.51, 9.3, 26.03], [-1.54, 13.99, 26.04], [-1.74, 9.54, 26.49], [1.71, 4.8, 26.53], [-0.07, 16.48, 28.22], [3.39, 7.05, 27.72], [-0.29, 4.76, 27.93], [-6.45, 9.46, 27.95], [-3.4, 11.81, 27.65], [-0.02, 2.42, 28.21], [-2.3, 14.03, 29.01], [2.37, 9.41, 29.06], [4.38, 9.37, 6.77], [2.27, 14.05, 6.77], [-0.07, 6.98, 7.92], [-3.28, 6.98, 8.14], [0.28, 14.06, 7.96], [6.35, 9.33, 7.96], [3.31, 11.69, 8.12], [0.08, 11.69, 8.0], [-1.73, 4.6, 9.4], [-4.88, 9.24, 9.39], [1.53, 14.19, 9.88], [-1.52, 9.37, 9.89], [3.19, 11.71, 11.21], [0.01, 11.7, 11.3], [-3.34, 9.36, 11.33], [-3.27, 4.64, 11.33], [-0.01, 16.42, 11.31], [-3.18, 7.0, 11.4], [-5.12, 9.36, 12.81], [-1.49, 4.45, 12.81], [4.85, 9.56, 13.1], [1.8, 14.07, 13.1], [-0.13, 7.01, 14.47], [-3.31, 7.01, 14.61], [-0.01, 14.07, 14.62], [-6.64, 9.37, 14.62], [3.31, 11.73, 14.62], [0.14, 11.72, 14.76], [-1.79, 4.67, 16.13], [-4.84, 9.17, 16.14], [1.5, 14.28, 16.42], [-1.52, 9.37, 16.42], [3.17, 11.73, 17.8], [-0.01, 11.72, 17.94], [-3.33, 9.38, 17.94], [-3.31, 4.67, 17.94], [-0.03, 16.44, 17.94], [-3.18, 7.03, 18.09], [-5.14, 9.38, 19.46], [-1.51, 4.48, 19.46], [4.83, 9.59, 19.74], [1.78, 14.09, 19.75], [-0.15, 7.04, 21.12], [-3.32, 7.03, 21.26], [-0.03, 14.1, 21.26], [-6.66, 9.39, 21.26], [3.3, 11.75, 21.27], [0.12, 11.74, 21.41], [-1.81, 4.69, 22.78], [-4.86, 9.19, 22.78], [1.48, 14.3, 23.07], [-1.53, 9.4, 23.07], [3.17, 11.75, 24.53], [-0.02, 11.75, 24.54], [-3.33, 9.39, 24.56], [3.26, 14.13, 24.56], [-0.03, 16.48, 24.51], [-3.23, 7.06, 24.75], [-5.19, 9.42, 26.01], [-1.51, 4.6, 26.02], [4.92, 9.48, 26.51], [1.67, 14.13, 26.51], [-0.16, 7.12, 28.23], [-3.39, 7.1, 27.84], [-0.24, 14.05, 27.94], [0.23, 9.4, 27.89], [3.3, 11.76, 27.71], [0.13, 11.71, 28.21], [-2.35, 4.66, 29.05], [-4.39, 9.53, 28.96], [6.54, 9.43, 46.81], [3.96, 8.91, 46.99], [3.96, 8.91, 44.4], [4.34, 6.29, 44.33], [1.38, 8.38, 41.79], [3.96, 8.91, 41.79], [3.96, 8.91, 39.22], [3.58, 11.52, 39.22], [1.38, 8.38, 36.66], [3.96, 8.91, 36.66], [3.94, 8.97, 34.14], [1.37, 8.39, 34.15], [1.26, 8.27, 31.8], [3.89, 9.04, 31.47], [-3.79, 7.34, 46.81], [0.24, 16.23, 46.99], [0.25, 16.23, 44.4], [0.62, 13.61, 44.33], [4.34, 6.29, 41.79], [0.24, 16.23, 41.79], [0.24, 16.23, 39.22], [6.54, 9.43, 39.22], [4.34, 6.29, 36.66], [0.24, 16.23, 36.66], [0.27, 16.24, 34.12], [4.38, 6.33, 34.07], [4.3, 6.57, 31.61], [0.16, 16.28, 31.2], [-0.83, 5.25, 46.81], [3.2, 14.13, 46.99], [3.21, 14.14, 44.4], [3.58, 11.52, 44.33], [0.62, 13.61, 41.79], [3.2, 14.14, 41.79], [3.2, 14.14, 39.22], [-3.79, 7.34, 39.22], [0.62, 13.61, 36.66], [3.2, 14.14, 36.66], [3.19, 14.14, 34.13], [0.61, 13.61, 34.07], [0.6, 13.69, 31.62], [3.14, 14.1, 31.53], [2.13, 3.16, 46.81], [-0.45, 2.63, 46.99], [-0.45, 2.64, 44.4], [6.54, 9.43, 44.33], [3.58, 11.52, 41.79], [-0.45, 2.63, 41.79], [-0.45, 2.63, 39.22], [-0.83, 5.25, 39.22], [3.58, 11.52, 36.66], [-0.45, 2.63, 36.66], [-0.45, 2.63, 34.14], [3.58, 11.54, 33.99], [3.55, 11.59, 31.41], [-0.41, 2.72, 31.17], [-1.58, 10.48, 46.81], [-4.17, 9.95, 46.99], [-4.16, 9.96, 44.4], [-3.79, 7.34, 44.33], [6.54, 9.43, 41.79], [-4.17, 9.95, 41.79], [-4.17, 9.95, 39.22], [2.13, 3.16, 39.22], [6.54, 9.43, 36.66], [-4.17, 9.95, 36.66], [-4.15, 9.92, 34.14], [6.53, 9.44, 34.07], [6.45, 9.45, 31.63], [-4.17, 9.9, 31.57], [1.38, 8.39, 46.81], [-1.21, 7.86, 46.99], [-1.2, 7.86, 44.4], [-0.83, 5.25, 44.33], [-3.79, 7.34, 41.79], [-1.21, 7.86, 41.79], [-1.21, 7.86, 39.22], [-1.58, 10.48, 39.22], [-3.79, 7.34, 36.66], [-1.21, 7.86, 36.66], [-1.25, 7.84, 34.13], [-3.8, 7.32, 33.96], [-3.73, 7.22, 31.29], [-1.12, 7.72, 31.27], [4.34, 6.3, 46.81], [1.75, 5.77, 46.99], [1.76, 5.77, 44.4], [2.13, 3.15, 44.33], [-0.83, 5.25, 41.79], [1.76, 5.77, 41.79], [1.76, 5.77, 39.22], [1.38, 8.38, 39.22], [-0.83, 5.25, 36.66], [1.76, 5.77, 36.66], [1.83, 5.73, 34.13], [-0.81, 5.23, 34.13], [-0.56, 5.27, 31.77], [1.86, 5.78, 31.45], [0.62, 13.62, 46.81], [-1.96, 13.09, 46.99], [-1.96, 13.09, 44.4], [-1.58, 10.47, 44.33], [2.13, 3.16, 41.79], [-1.96, 13.09, 41.79], [-1.96, 13.09, 39.22], [4.34, 6.29, 39.22], [2.13, 3.16, 36.66], [-1.96, 13.09, 36.66], [-1.96, 13.09, 34.12], [2.13, 3.14, 34.02], [-4.49, 12.52, 31.49], [-1.9, 13.07, 31.52], [3.58, 11.53, 46.81], [1.0, 11.0, 46.99], [1.0, 11.0, 44.4], [1.38, 8.38, 44.33], [-1.58, 10.48, 41.79], [1.0, 11.0, 41.79], [1.0, 11.0, 39.22], [0.62, 13.61, 39.22], [-1.58, 10.48, 36.66], [1.0, 11.0, 36.66], [1.0, 11.01, 34.13], [-1.56, 10.44, 34.04], [-1.58, 10.45, 31.56], [0.91, 10.9, 31.19]], "relaxed_positions_A": [[-2.27, 9.37, 6.77], [2.3, 4.64, 6.77], [-0.1, 16.39, 7.92], [3.36, 6.98, 8.14], [0.32, 4.64, 7.96], [-0.29, 9.33, 7.96], [-3.34, 11.69, 8.12], [0.11, 2.27, 8.0], [-1.76, 14.01, 9.4], [1.77, 9.24, 9.39], [1.56, 4.78, 9.88], [5.13, 9.37, 9.89], [-3.46, 11.71, 11.21], [0.04, 2.29, 11.3], [3.3, 9.36, 11.33], [-3.3, 14.05, 11.33], [0.02, 7.01, 11.31], [3.47, 7.0, 11.4], [1.52, 9.36, 12.81], [-1.53, 13.86, 12.81], [-1.8, 9.56, 13.1], [1.83, 4.66, 13.1], [-0.16, 16.43, 14.47], [3.34, 7.01, 14.61], [0.02, 4.66, 14.62], [0.0, 9.37, 14.62], [-3.33, 11.73, 14.62], [0.17, 2.31, 14.76], [-1.82, 14.08, 16.13], [1.8, 9.17, 16.14], [1.53, 4.87, 16.42], [5.13, 9.37, 16.42], [-3.48, 11.73, 17.8], [0.02, 2.31, 17.94], [3.32, 9.38, 17.94], [-3.34, 14.08, 17.94], [-0.0, 7.03, 17.94], [3.47, 7.03, 18.09], [1.51, 9.38, 19.46], [-1.54, 13.89, 19.46], [-1.81, 9.59, 19.74], [1.81, 4.68, 19.75], [-0.18, 16.45, 21.12], [3.32, 7.03, 21.26], [0.0, 4.68, 21.26], [-0.01, 9.39, 21.26], [-3.35, 11.75, 21.27], [0.15, 2.33, 21.41], [-1.84, 14.1, 22.78], [1.79, 9.19, 22.78], [1.52, 4.89, 23.07], [5.11, 9.4, 23.07], [-3.47, 11.76, 24.48], [-0.01, 2.36, 24.56], [3.33, 9.38, 24.56], [3.3, 4.71, 24.55], [-0.04, 7.05, 24.61], [3.45, 7.04, 24.69], [1.49, 9.36, 26.0], [-1.52, 14.02, 26.01], [-1.74, 9.5, 26.49], [1.72, 4.75, 26.49], [-0.09, 16.46, 28.17], [3.38, 7.01, 27.77], [-0.29, 4.74, 27.91], [-6.47, 9.47, 27.94], [-3.38, 11.8, 27.61], [-0.05, 2.4, 28.13], [-2.3, 13.98, 28.99], [2.33, 9.39, 29.04], [4.38, 9.37, 6.77], [2.27, 14.05, 6.77], [-0.07, 6.98, 7.92], [-3.28, 6.98, 8.14], [0.28, 14.06, 7.96], [6.35, 9.33, 7.96], [3.31, 11.69, 8.12], [0.08, 11.69, 8.0], [-1.73, 4.6, 9.4], [-4.88, 9.24, 9.39], [1.53, 14.19, 9.88], [-1.52, 9.37, 9.89], [3.19, 11.71, 11.21], [0.01, 11.7, 11.3], [-3.34, 9.36, 11.33], [-3.27, 4.64, 11.33], [-0.01, 16.42, 11.31], [-3.18, 7.0, 11.4], [-5.12, 9.36, 12.81], [-1.49, 4.45, 12.81], [4.85, 9.56, 13.1], [1.8, 14.07, 13.1], [-0.13, 7.01, 14.47], [-3.31, 7.01, 14.61], [-0.01, 14.07, 14.62], [-6.64, 9.37, 14.62], [3.31, 11.73, 14.62], [0.14, 11.72, 14.76], [-1.79, 4.67, 16.13], [-4.84, 9.17, 16.14], [1.5, 14.28, 16.42], [-1.52, 9.37, 16.42], [3.17, 11.73, 17.8], [-0.01, 11.72, 17.94], [-3.33, 9.38, 17.94], [-3.31, 4.67, 17.94], [-0.03, 16.44, 17.94], [-3.18, 7.03, 18.09], [-5.14, 9.38, 19.46], [-1.51, 4.48, 19.46], [4.83, 9.59, 19.74], [1.78, 14.09, 19.75], [-0.15, 7.04, 21.12], [-3.32, 7.03, 21.26], [-0.03, 14.1, 21.26], [-6.66, 9.39, 21.26], [3.3, 11.75, 21.27], [0.12, 11.74, 21.41], [-1.81, 4.69, 22.78], [-4.86, 9.19, 22.78], [1.48, 14.3, 23.07], [-1.53, 9.4, 23.07], [3.2, 11.75, 24.51], [-0.01, 11.74, 24.59], [-3.33, 9.38, 24.58], [3.26, 14.12, 24.6], [-0.03, 16.47, 24.59], [-3.26, 7.06, 24.73], [-5.21, 9.42, 25.99], [-1.48, 4.61, 25.98], [4.9, 9.45, 26.5], [1.67, 14.12, 26.5], [-0.08, 7.09, 28.09], [-3.4, 7.11, 27.9], [-0.25, 14.05, 27.93], [0.25, 9.39, 27.89], [3.3, 11.74, 27.78], [0.1, 11.71, 28.11], [-2.31, 4.66, 29.0], [-4.43, 9.6, 28.94], [6.54, 9.44, 46.79], [3.96, 8.91, 46.97], [3.96, 8.92, 44.38], [4.34, 6.3, 44.31], [1.38, 8.39, 41.77], [3.96, 8.91, 41.77], [3.96, 8.91, 39.2], [3.58, 11.53, 39.2], [1.38, 8.39, 36.63], [3.96, 8.91, 36.63], [3.94, 8.99, 34.07], [1.37, 8.4, 34.15], [1.28, 8.25, 31.78], [3.89, 9.05, 31.5], [-3.79, 7.35, 46.79], [0.24, 16.23, 46.97], [0.25, 16.24, 44.38], [0.62, 13.62, 44.31], [4.34, 6.3, 41.77], [0.24, 16.23, 41.77], [0.24, 16.23, 39.2], [6.54, 9.44, 39.2], [4.34, 6.3, 36.63], [0.24, 16.23, 36.63], [0.28, 16.25, 34.0], [4.37, 6.35, 34.04], [4.28, 6.59, 31.48], [0.18, 16.27, 31.26], [-0.83, 5.26, 46.79], [3.2, 14.14, 46.97], [3.21, 14.15, 44.38], [3.58, 11.53, 44.31], [0.62, 13.62, 41.77], [3.2, 14.14, 41.77], [3.2, 14.14, 39.2], [-3.79, 7.35, 39.2], [0.62, 13.62, 36.63], [3.2, 14.14, 36.63], [3.2, 14.16, 34.08], [0.62, 13.62, 34.06], [0.62, 13.67, 31.57], [3.19, 14.12, 31.52], [2.13, 3.17, 46.79], [-0.45, 2.64, 46.97], [-0.45, 2.64, 44.38], [6.54, 9.44, 44.31], [3.58, 11.53, 41.77], [-0.45, 2.64, 41.77], [-0.45, 2.64, 39.2], [-0.83, 5.25, 39.2], [3.58, 11.53, 36.63], [-0.45, 2.64, 36.63], [-0.47, 2.63, 34.03], [3.58, 11.56, 34.01], [3.56, 11.6, 31.15], [-0.41, 2.7, 31.24], [-1.58, 10.49, 46.79], [-4.17, 9.96, 46.97], [-4.16, 9.96, 44.38], [-3.79, 7.34, 44.31], [6.54, 9.44, 41.77], [-4.17, 9.96, 41.77], [-4.17, 9.96, 39.2], [2.13, 3.16, 39.2], [6.54, 9.44, 36.63], [-4.17, 9.96, 36.63], [-4.15, 9.9, 34.08], [6.52, 9.45, 34.07], [6.46, 9.43, 31.61], [-4.19, 9.89, 31.56], [1.38, 8.4, 46.79], [-1.21, 7.87, 46.97], [-1.2, 7.87, 44.38], [-0.83, 5.25, 44.31], [-3.79, 7.35, 41.77], [-1.2, 7.87, 41.77], [-1.2, 7.87, 39.2], [-1.58, 10.48, 39.2], [-3.79, 7.35, 36.63], [-1.2, 7.87, 36.63], [-1.29, 7.85, 34.03], [-3.8, 7.32, 34.08], [-3.68, 7.14, 30.77], [-1.14, 7.77, 31.39], [4.34, 6.31, 46.79], [1.76, 5.78, 46.97], [1.76, 5.78, 44.38], [2.13, 3.16, 44.31], [-0.83, 5.25, 41.77], [1.76, 5.78, 41.77], [1.76, 5.78, 39.2], [1.38, 8.39, 39.2], [-0.83, 5.25, 36.63], [1.76, 5.78, 36.63], [1.83, 5.73, 34.07], [-0.81, 5.23, 34.14], [-0.62, 5.28, 31.75], [1.82, 5.76, 31.5], [0.62, 13.63, 46.79], [-1.96, 13.1, 46.97], [-1.96, 13.1, 44.38], [-1.58, 10.48, 44.31], [2.13, 3.16, 41.77], [-1.96, 13.1, 41.77], [-1.96, 13.1, 39.2], [4.34, 6.3, 39.2], [2.13, 3.16, 36.63], [-1.96, 13.1, 36.63], [-1.97, 13.11, 34.06], [2.13, 3.13, 34.04], [-4.49, 12.51, 31.43], [-1.9, 13.09, 31.52], [3.58, 11.53, 46.79], [1.0, 11.01, 46.97], [1.0, 11.01, 44.38], [1.38, 8.39, 44.31], [-1.58, 10.48, 41.77], [1.0, 11.01, 41.77], [1.0, 11.01, 39.2], [0.62, 13.62, 39.2], [-1.58, 10.48, 36.63], [1.0, 11.01, 36.63], [1.02, 11.02, 34.0], [-1.56, 10.47, 34.04], [-1.61, 10.46, 31.5], [0.92, 10.93, 31.27]], "largest_force_eV_per_A": 0.025}, "notes_on_the_results": {"warnings": ["Ca₃GeO's bare levels, and so the dipole, are those of its partly filled plane, and may be far from a real surface's. So may the line-up, where the crystals hardly bond."]}, "run_times": ["structure search with the learned potential PET-MAD and D3 (266 atoms): 580 s on 16 vCPUs (AMD EPYC).", "r²SCAN+rVV10 potentials and edges of a bulk crystal in our DFT code, 2 runs (2 to 10 atoms): 3 to 11 s each on 16 vCPUs (AMD EPYC).", "HSE06 band edges of a bulk crystal in our DFT code, 2 runs (2 to 10 atoms): 4 to 8 s each on 16 vCPUs (AMD EPYC).", "r²SCAN+rVV10 relaxation of a slab in our DFT code, 4 runs (126 to 266 atoms): 55 to 1,593 s each on 16 vCPUs (AMD EPYC, Intel Xeon).", "r²SCAN+rVV10 single point of a slab in our DFT code, 4 runs (126 to 266 atoms): 23 to 549 s each on 16 vCPUs (AMD EPYC, Intel Xeon).", "r²SCAN+rVV10 relaxation of a slab in our DFT code (140 atoms): 756 s on 16 vCPUs (AMD EPYC).", "r²SCAN+rVV10 single point of a slab in our DFT code (140 atoms): 333 s on 16 vCPUs (AMD EPYC)."]}